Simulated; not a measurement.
{"material": "Fd-3m NdMg₂(100) on P4₂/mnm FeGa₃(001)", "family": "metals on semiconductors and insulators", "design": {"substrate": "FeGa3", "film": "NdMg2", "fit": 1}, "method": "One abrupt interface between two stoichiometric slabs in vacuum, at 0 K, with the film strained to the substrate. Indices are on the axes of each space group's standard setting. Each crystal was relaxed beforehand in r²SCAN+rVV10 in VASP. The learned potential PET-MAD ranked its faces and endings, and with D3 chose the arrangement, and but for magnetic metals and some other magnets set the film's thinning and inner displacements and each slab's far face, which DFT holds as they are. r²SCAN+rVV10 in our DFT code (PAW, 480 eV, dipole correction) relaxed up to 6 Å on each side of the interface, and the same atoms of each slab alone, for up to three pairs of endings. The values are those of the pair with the highest work of separation less the cost of its two cuts, which is the potential's less what the bare slabs gain in DFT. Band edges are those of the unstrained bulk crystals in HSE06, plus any spin–orbit shift from r²SCAN in VASP, lined up by the atoms' potentials in each slab's middle, and followed to the interface along any field there.", "check_against_measurements": {"summary": "The barriers were compared with published measurements on 249 pairs, whatever face was measured and with a pair's two barriers related by its measured gap, and were 0.45 eV off for electrons and 0.53 for holes (root mean square), with the largest misses on wide gaps. Their differences between two substrates under one metal beat predicting none, though for electrons only narrowly without the gaps of over 5 eV, but those between two metals on one substrate didn't: they were 0.44 eV off against 0.38, though 70% of those measured at 0.2 eV or more had the right sign. The works were compared with those of 62 pairs, mostly from liquid drops on ceramics or glass and then raised by 28% (the median by which the solid metals' calculated surface energies exceed their liquids' measured surface tensions), and were 0.76 J/m² too high on average, most of all on nitrides, SiC and diamond, and their differences were worse than predicting none (1.04 against 0.54 J/m²). The dipole is unchecked. Where two metals' barriers were calculated to differ by 0.65 eV or more, the measured difference was typically a third of that, so a ranking of metals is the calculation's, and may not hold in real contacts. The 25 electron barriers that were calculated at 0.6 eV or less, with 1.5 eV or more for holes, were 0.5 eV too low on average. About a fifth of the library was added after this comparison: most of its magnets, ordered alloys and semimetals, every crystal of over 24 atoms, and those with Pr, Nd or a noble gas. Eleven electron barriers with those metals, seven of them Cr's, were then 0.77 eV off, or 0.43 without Cr on BN, which was 2.2 eV too low. Three more were stopped unfinished.", "properties": {"electron barrier": {"bar": "missed, with an error in a change of substrate of 0.63 eV, against a bar of 0.40 and 1.31 for predicting no change", "least_change_taken_as_resolved": "0.65 eV"}, "hole barrier": {"bar": "missed, with an error in a change of substrate of 0.80 eV, against a bar of 0.40 and 1.71 for predicting no change", "least_change_taken_as_resolved": "0.8 eV"}}, "failed": {"a barrier's change between two metals on one substrate": "an error of 0.44 eV, against a bar of 0.40 and 0.38 for predicting no change", "work of separation": "an error in a change of 1.04 J/m², against a bar of 0.45 and 0.54 for predicting no change"}}, "known_limit": "Against measurements of liquid metals on crystals with a gap, this method's works of separation did worse than predicting no change. They are those of ideal, clean faces, and can be many times the measured ones, above all on diamond, SiC and nitrides.", "warnings": ["The 4f electrons of Nd are held in the core, as for a trivalent atom, by pslibrary's PAW files with an added f projector that was set by agreement with VASP.", "Nothing tests how far the two crystals would react in time, or whether this interface could be grown. Other faces, endings or oxygen contents can give very different values."], "caution": "Some of these results are doubtful; see the notes after them.", "substrate": {"formula": "FeGa3", "space_group": "P4_2/mnm", "lattice_lengths_A": [6.168, 6.168, 6.461], "face": "(001)", "cells_in_the_ending": 1, "outer_planes_before_relaxing": "Ga₂, Fe₂Ga₂ at 1.7 Å (the cut goes through a plane of Ga₄, and leaves it partly filled, with Ga₂)", "on_the_relaxed_bare_face": "each element's outermost atom lies at a depth of 0.0 Å for Ga and 1.3 Å for Fe", "hse06_gap_eV": 0.92, "r2scan_rvv10_gap_without_spin_orbit_coupling_eV": 0.58, "spin_orbit_coupling_included": true, "bare_ionisation_energy_eV": 4.7, "bare_electron_affinity_eV": 3.78}, "film": {"formula": "NdMg2", "space_group": "Fd-3m", "lattice_lengths_A": [8.653, 8.653, 8.653], "face": "(100)", "cells_in_the_ending": 1, "outer_planes_before_relaxing": "Mg, Nd at 1.1 Å, Mg₂ at 2.2 Å (the cut goes through a plane of Mg₂, and leaves it partly filled, with Mg)", "on_the_relaxed_bare_face": "each element's outermost atom lies at a depth of 0.0 Å for Mg and 1.1 Å for Nd", "note": "The lattice lengths are the unstrained crystal's, and the bare levels the strained film's.", "bare_work_function_eV": 3.25}, "fit": "1 cell of NdMg₂(100) on 1 of FeGa₃(001), with [01-1] along [100], in 38.0 Å² and 74 atoms; the film is strained by +0.8% and +0.8% in the plane and −0.4% along its normal", "values": {"electron_barrier_eV": 0.59, "hole_barrier_eV": 0.33, "work_of_separation_J_per_m2": 2.86, "shortest_distance_across_A": 2.66, "interface_dipole_eV": -1.11}, "standard_errors": {"work_of_separation_J_per_m2": 0.05, "electron_barrier_eV": 0.13, "hole_barrier_eV": 0.13, "interface_dipole_eV": 0.04, "shortest_distance_across_A": 0.02}, "definitions": {"electron_barrier_eV": "The substrate's conduction edge less the Fermi level.", "hole_barrier_eV": "The Fermi level less the substrate's valence edge.", "work_of_separation_J_per_m2": "The energy to part the interface into two relaxed slabs, with the film still strained.", "shortest_distance_across_A": "The shortest distance between an atom of the substrate and one of the film.", "interface_dipole_eV": "How far joining raises the film's levels against the substrate's, from where a common vacuum level puts them.", "standard_errors": "Rough allowances for tied endings, a field in a slab, charge in r²SCAN's bands or a semimetal's gap on the k-mesh. They aren't statistical, and leave out the method's own error."}, "search": ["the learned potential PET-MAD, with D3's dispersion, relaxed 88 placings of 6 pairs of endings, and has a work of separation of 3.00 J/m² for this one", "FeGa₃ ends, before relaxing and in one cell of its face, in Ga₂, Fe₂Ga₂ at 1.7 Å (the cut goes through a plane of Ga₄, and leaves it partly filled, with Ga₂)", "NdMg₂ ends, before relaxing and in one cell of its face, in Mg, Nd at 1.1 Å, Mg₂ at 2.2 Å (the cut goes through a plane of Mg₂, and leaves it partly filled, with Mg)", "the potential has no spin, and was given La in place of Nd"], "other_endings": ["in the same DFT with FeGa₃ ending in another arrangement of the same planes, which ranks 0.02 J/m² behind: electron barrier 0.46 eV, hole barrier 0.47 eV, dipole −1.09 eV and work of separation 2.88 J/m², with a bare ionisation energy of 4.81 eV for FeGa₃ and Mg–Fe nearest across (its joined cell's furthest atom, of Ga, moved 0.68 Å; less sure, for states deep in a bare slab's gap)", "in the same DFT with NdMg₂ ending in Nd, Mg₂ at 1.1 Å, Nd at 2.2 Å, which ranks 0.03 J/m² behind: electron barrier 0.34 eV, hole barrier 0.58 eV, dipole −1.04 eV and work of separation 2.76 J/m², with a bare work function of 3.08 eV for NdMg₂ and Mg–Ga nearest across (its joined cell's furthest atom, of Ga, moved 0.98 Å; less sure, for states deep in a bare slab's gap)", "another pair of endings ties with the first, in this ranking or in the potential's alone, so its values could have come first"], "bonding": "shortest distance across 2.66 Å (Mg–Fe, the film's atom first); contacts within 1.17 times their covalent radii and 0.7 Å of both atoms' shortest: Mg–Fe 5.3 per nm² at 2.66–2.71 Å, Mg–Ga 21.0 per nm² at 2.70–2.94 Å, Nd–Fe 2.6 per nm² at 2.89 Å, Nd–Ga 13.1 per nm² at 3.10–3.39 Å", "structure": {"cell_A": [[6.168, 0.0, 0.0], [0.0, 6.168, 0.0], [0.0, 0.0, 50.4]], "symbols": "Ga Ga Fe Fe Ga Ga Ga Ga Ga Ga Fe Fe Ga Ga Ga Ga Ga Ga Fe Fe Ga Ga Ga Ga Ga Ga Fe Fe Ga Ga Ga Ga Ga Ga Fe Fe Ga Ga Ga Ga Ga Ga Fe Fe Ga Ga Ga Ga Ga Ga Fe Fe Ga Ga Ga Ga Mg Nd Mg Mg Nd Mg Mg Nd Mg Mg Nd Mg Mg Nd Mg Mg Nd Mg", "substrate_atoms": 56, "positions_from_the_learned_potential_A": [[4.3, 3.47, 7.75], [5.2, 1.05, 7.65], [5.19, 5.21, 8.97], [0.89, 0.9, 9.11], [0.48, 3.2, 8.83], [3.0, 6.12, 8.78], [0.97, 5.2, 10.55], [5.19, 0.99, 10.56], [4.06, 4.05, 10.67], [2.16, 2.09, 10.68], [4.05, 2.12, 12.24], [2.13, 4.04, 12.25], [0.0, 3.09, 12.22], [3.09, 6.16, 12.23], [2.13, 2.13, 13.78], [4.04, 4.04, 13.78], [5.21, 0.96, 13.95], [0.96, 5.21, 13.95], [5.2, 5.2, 15.48], [0.97, 0.97, 15.48], [0.0, 3.08, 15.48], [3.08, 0.0, 15.48], [0.96, 5.21, 17.01], [5.21, 0.96, 17.01], [4.04, 4.04, 17.18], [2.13, 2.13, 17.18], [4.05, 2.12, 18.71], [2.12, 4.05, 18.71], [0.0, 3.08, 18.71], [3.08, 0.0, 18.71], [2.13, 2.13, 20.24], [4.04, 4.04, 20.24], [5.21, 0.96, 20.41], [0.96, 5.21, 20.41], [5.2, 5.2, 21.94], [0.97, 0.97, 21.94], [0.0, 3.08, 21.94], [3.08, 0.0, 21.94], [0.96, 5.21, 23.47], [5.21, 0.96, 23.47], [4.04, 4.04, 23.64], [2.13, 2.13, 23.64], [4.04, 2.13, 25.16], [2.13, 4.05, 25.17], [6.16, 3.1, 25.2], [3.08, 6.17, 25.18], [2.15, 2.11, 26.73], [4.0, 4.06, 26.76], [5.19, 0.94, 26.83], [1.02, 5.22, 26.9], [5.23, 5.23, 28.37], [0.94, 0.98, 28.36], [6.15, 3.09, 28.34], [3.11, 0.11, 28.58], [5.21, 0.88, 29.96], [1.58, 2.28, 30.34], [4.76, 5.03, 42.75], [1.68, 3.78, 41.74], [0.12, 0.71, 40.83], [3.21, 0.71, 40.83], [4.75, 3.83, 39.75], [1.67, 2.26, 38.63], [1.67, 5.35, 38.62], [4.75, 0.73, 37.52], [3.21, 3.81, 36.45], [0.13, 3.81, 36.45], [1.7, 0.72, 35.41], [4.73, 5.34, 34.26], [4.73, 2.27, 34.3], [1.69, 3.76, 33.21], [0.19, 0.75, 32.37], [3.2, 0.72, 32.05], [4.39, 3.89, 30.76], [1.17, 5.14, 30.1]], "relaxed_positions_A": [[4.3, 3.47, 7.75], [5.2, 1.05, 7.65], [5.19, 5.21, 8.97], [0.89, 0.9, 9.11], [0.48, 3.2, 8.83], [3.0, 6.12, 8.78], [0.97, 5.2, 10.55], [5.19, 0.99, 10.56], [4.06, 4.05, 10.67], [2.16, 2.09, 10.68], [4.05, 2.12, 12.24], [2.13, 4.04, 12.25], [0.0, 3.09, 12.22], [3.09, 6.16, 12.23], [2.13, 2.13, 13.78], [4.04, 4.04, 13.78], [5.21, 0.96, 13.95], [0.96, 5.21, 13.95], [5.2, 5.2, 15.48], [0.97, 0.97, 15.48], [0.0, 3.08, 15.48], [3.08, 0.0, 15.48], [0.96, 5.21, 17.01], [5.21, 0.96, 17.01], [4.04, 4.04, 17.18], [2.13, 2.13, 17.18], [4.05, 2.12, 18.71], [2.12, 4.05, 18.71], [0.0, 3.08, 18.71], [3.08, 0.0, 18.71], [2.13, 2.13, 20.24], [4.04, 4.04, 20.24], [5.21, 0.96, 20.41], [0.96, 5.21, 20.41], [5.2, 5.2, 21.94], [0.97, 0.97, 21.94], [0.0, 3.08, 21.94], [3.08, 0.0, 21.94], [0.96, 5.21, 23.47], [5.21, 0.96, 23.47], [4.04, 4.04, 23.64], [2.13, 2.13, 23.64], [4.04, 2.12, 25.16], [2.12, 4.05, 25.17], [6.16, 3.1, 25.18], [3.08, 6.17, 25.18], [2.14, 2.12, 26.71], [4.01, 4.05, 26.74], [5.18, 0.94, 26.84], [1.0, 5.2, 26.9], [5.22, 5.22, 28.38], [0.93, 0.97, 28.38], [6.11, 3.08, 28.33], [3.09, 0.04, 28.54], [5.17, 0.88, 29.93], [1.65, 2.24, 30.29], [4.8, 5.02, 42.74], [1.72, 3.77, 41.74], [0.16, 0.7, 40.82], [3.25, 0.7, 40.82], [4.79, 3.83, 39.74], [1.71, 2.25, 38.62], [1.71, 5.34, 38.62], [4.79, 0.73, 37.52], [3.25, 3.8, 36.45], [0.17, 3.8, 36.44], [1.78, 0.73, 35.4], [4.77, 5.31, 34.26], [4.78, 2.28, 34.3], [1.69, 3.73, 33.16], [0.23, 0.72, 32.35], [3.25, 0.72, 32.04], [4.41, 3.85, 30.8], [1.17, 5.11, 30.08]], "largest_force_eV_per_A": 0.045}, "notes_on_the_results": {"warnings": ["Alone, the slab of FeGa₃ has states deep in its gap, as a face that isn't fully reconstructed does. Its bare levels, the dipole and the work may therefore be far from a real surface's, and so may the line-up where the crystals hardly bond."]}, "run_times": ["structure search with the learned potential PET-MAD and D3 (74 atoms): 275 s on 16 vCPUs (AMD EPYC).", "r²SCAN+rVV10 potentials and edges of a bulk crystal in our DFT code (16 atoms): 7 s on 16 vCPUs (AMD EPYC).", "HSE06 band edges of a bulk crystal in our DFT code (16 atoms): 9 s on 60 vCPUs (AMD EPYC).", "r²SCAN+rVV10 relaxation of a slab in our DFT code, 7 runs (18 to 74 atoms): 50 to 585 s each on 16 vCPUs (AMD EPYC, Intel Xeon).", "r²SCAN+rVV10 single point of a slab in our DFT code, 7 runs (18 to 74 atoms): 13 to 266 s each on 16 vCPUs (AMD EPYC, Intel Xeon)."]}